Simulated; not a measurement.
{"material": "amorphous Al₅₆Si₄₄ oxide", "family": "silicate, aluminate and oxynitride glasses", "design": {"Al": 56, "Mg": 0, "Sr": 0, "La": 0, "Y": 0, "Sc": 0, "Ta": 0, "Ti": 0, "nitrogen": 0}, "nominal_atomic_percent": {"Al": 20.59, "Si": 16.18, "O": 63.23}, "method": "One small cell of this glass, which a learned potential quenched from the melt. r²SCAN in the DFT code relaxed the atoms without spin, in a cell whose volume the potential had set, and HSE06 was run on the result. A gap lies between a cell's highest filled and lowest empty levels at Γ, so tail and defect states count. The formation energy is from the elements' crystals and O₂ and N₂ molecules, with no correction. The quench is many orders of magnitude faster than any real melt's, and the glass has no hydrogen or pores, so a deposited film may be denser or lighter. This composition may crystallise or unmix when it is really melted.", "check_against_measurements": "None of these values has been checked against measurements.", "atoms_in_the_cell": {"Al": 16, "O": 48, "Si": 12}, "shows_crystalline_order": false, "formation_energy_ev_per_atom": -3.001, "r2scan_gap_ev": 4.417, "hse06_gap_ev": 5.523, "relaxation": {"converged": true, "steps": 6, "energy_change_ev": -0.065, "largest_force_left_ev_per_angstrom": 0.035}, "structure_from_the_learned_potential": {"cubic_cell_side_angstrom": 10.004, "positions_angstrom": {"Al": [[3.451, 8.421, 6.748], [8.187, 3.107, 9.409], [9.711, 2.521, 6.547], [7.455, 5.915, 0.858], [8.664, 4.891, 6.793], [0.997, 7.964, 9.009], [8.107, 7.207, 7.982], [9.347, 3.888, 3.654], [2.914, 0.325, 9.559], [0.183, 5.223, 9.525], [6.526, 9.481, 5.402], [0.126, 6.738, 2.155], [2.159, 5.291, 3.751], [7.335, 8.166, 2.985], [3.613, 6.026, 8.04], [5.961, 6.572, 5.664]], "O": [[9.566, 2.134, 3.542], [1.548, 4.114, 9.585], [4.878, 9.544, 6.102], [8.678, 4.607, 0.297], [5.643, 1.486, 7.698], [5.833, 0.543, 0.1], [9.761, 0.273, 1.705], [1.345, 2.86, 6.87], [4.062, 5.879, 9.75], [3.345, 4.514, 7.236], [3.793, 2.093, 9.383], [7.806, 4.449, 3.07], [8.327, 6.925, 2.126], [6.463, 3.061, 9.651], [3.711, 9.308, 0.674], [6.457, 7.906, 4.545], [9.274, 3.966, 5.43], [2.434, 8.792, 5.389], [4.902, 0.685, 2.565], [5.518, 3.112, 3.215], [3.684, 2.09, 6.09], [8.286, 9.516, 3.641], [1.707, 6.363, 5.045], [3.353, 0.004, 7.854], [5.815, 5.333, 1.732], [4.623, 6.986, 6.82], [3.622, 3.766, 1.216], [9.303, 1.791, 9.653], [9.517, 8.439, 8.108], [2.537, 3.873, 4.659], [0.887, 7.913, 3.161], [9.899, 8.311, 5.573], [2.425, 7.451, 8.064], [6.413, 1.089, 4.737], [5.707, 5.341, 4.507], [1.803, 1.727, 0.622], [7.6, 8.913, 6.733], [0.51, 5.078, 2.88], [7.39, 1.521, 2.296], [7.412, 6.134, 6.645], [0.581, 6.792, 0.35], [6.114, 8.49, 1.798], [9.452, 0.813, 6.559], [9.568, 5.862, 7.979], [7.31, 6.859, 9.44], [8.557, 3.363, 7.694], [3.262, 5.9, 2.48], [1.204, 9.677, 9.573]], "Si": [[6.226, 4.543, 3.243], [4.382, 0.9, 6.866], [2.705, 3.427, 6.2], [4.128, 5.344, 1.253], [5.501, 1.862, 9.266], [0.367, 0.888, 0.375], [1.261, 7.881, 4.754], [8.784, 0.878, 2.878], [6.052, 1.595, 3.258], [2.63, 3.1, 0.167], [5.145, 9.66, 1.311], [9.219, 9.256, 6.665]]}}, "structure_relaxed_by_dft": {"cubic_cell_side_angstrom": 10.004, "positions_angstrom": {"Al": [[3.438, 8.446, 6.726], [8.195, 3.093, 9.403], [9.745, 2.51, 6.551], [7.451, 5.909, 0.868], [8.685, 4.89, 6.778], [0.978, 7.941, 8.996], [8.119, 7.169, 8.008], [9.366, 3.875, 3.652], [2.91, 0.321, 9.562], [0.181, 5.199, 9.527], [6.512, 9.509, 5.385], [0.128, 6.739, 2.166], [2.168, 5.29, 3.774], [7.33, 8.172, 2.983], [3.627, 6.054, 8.048], [5.967, 6.587, 5.66]], "O": [[9.562, 2.123, 3.539], [1.537, 4.098, 9.6], [4.856, 9.576, 6.079], [8.674, 4.593, 0.297], [5.654, 1.467, 7.705], [5.842, 0.537, 0.114], [9.743, 0.278, 1.695], [1.367, 2.875, 6.912], [4.074, 5.915, 9.765], [3.357, 4.543, 7.247], [3.809, 2.09, 9.374], [7.806, 4.428, 3.088], [8.324, 6.918, 2.13], [6.472, 3.057, 9.64], [3.705, 9.3, 0.679], [6.443, 7.923, 4.546], [9.312, 3.959, 5.43], [2.4, 8.815, 5.389], [4.907, 0.661, 2.578], [5.489, 3.113, 3.224], [3.706, 2.124, 6.113], [8.268, 9.531, 3.625], [1.696, 6.37, 5.051], [3.343, 0.02, 7.847], [5.817, 5.32, 1.743], [4.622, 7.013, 6.812], [3.624, 3.772, 1.197], [9.313, 1.777, 9.635], [9.489, 8.427, 8.1], [2.521, 3.877, 4.684], [0.881, 7.919, 3.164], [9.872, 8.285, 5.565], [2.414, 7.459, 8.056], [6.437, 1.119, 4.731], [5.701, 5.335, 4.518], [1.827, 1.691, 0.574], [7.583, 8.96, 6.714], [0.517, 5.083, 2.888], [7.379, 1.535, 2.288], [7.43, 6.144, 6.64], [0.564, 6.773, 0.343], [6.112, 8.473, 1.783], [9.501, 0.8, 6.548], [9.574, 5.855, 7.987], [7.284, 6.832, 9.445], [8.579, 3.366, 7.694], [3.275, 5.899, 2.503], [1.19, 9.649, 9.576]], "Si": [[6.224, 4.532, 3.258], [4.381, 0.92, 6.866], [2.715, 3.444, 6.221], [4.125, 5.347, 1.26], [5.518, 1.849, 9.265], [0.368, 0.873, 0.367], [1.251, 7.886, 4.753], [8.767, 0.887, 2.868], [6.04, 1.602, 3.249], [2.644, 3.086, 0.147], [5.14, 9.653, 1.316], [9.194, 9.256, 6.65]]}}, "run_times": ["a learned potential's quench at 7 K/ps in LAMMPS, 4 melts to a run, 4 runs (397 to 400 atoms): 3,171 to 3,576 s each on 4 vCPUs (AMD EPYC).", "a learned potential's quench of 6 small cells in LAMMPS (79 atoms): 271 s on 4 vCPUs (Intel Xeon).", "r²SCAN relaxation, 6 runs (76 to 79 atoms): 15 to 21 s each on 16 vCPUs (AMD EPYC).", "r²SCAN single point, 6 runs (76 to 79 atoms): 4 to 7 s each on 16 vCPUs (AMD EPYC, Intel Xeon).", "HSE06 single point, 6 runs (76 to 79 atoms): 11 to 58 s each on 16 vCPUs (AMD EPYC, Intel Xeon)."]}